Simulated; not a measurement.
{"formula": "BaAgIn2Pb", "space_group": "I4mm", "property": "plasma frequency and Fermi velocity", "method": {"name": "r²SCAN", "program": "The DFT code and BoltzTraP2 26.3.1", "known_error": "In our tests on 28 metals, its plasma frequencies missed the measured ones by 13% in the median and were mostly too high, most of all in the magnets Fe and FeSn, at 1.7 and 2.6 times the measured."}, "notes": ["BoltzTraP2 interpolated the bands from 338 irreducible k-points. The sums over the Fermi surface are at 300 K, without spin–orbit coupling. The plasma frequency is Drude's, unscreened. All electrons are taken to have one mean free path λ, which isn't calculated. Correlations that make electrons heavier are left out."], "values": {"plasma_frequency_eV": 3.65, "rms_fermi_velocity_1e5_m_per_s": 7.36, "resistivity_times_mean_free_path_1e-16_ohm_m2": 30.9, "lowest_plasma_frequency_eV": 1.91, "highest_plasma_frequency_eV": 4.26, "resistivity_times_mean_free_path_along_best_axis_1e-16_ohm_m2": 23.4, "resistivity_times_mean_free_path_along_worst_axis_1e-16_ohm_m2": 85.0}, "structure": {"cell": {"a": 4.851, "c": 12.497}, "sites": [["Ba", "2a", 0, 0, 0], ["Ag", "2a", 0, 0, 0.3802], ["In", "4b", 0, 0.5, 0.2639], ["Pb", "2a", 0, 0, 0.6089]], "relaxed_in": "r²SCAN", "starting_structure": "a guess, made by putting other elements into another crystal's structure, and relaxing or resizing it with learned potentials"}, "ground_state": {"method": "r²SCAN", "program": "dft", "energy_above_hull_meV_per_atom": 0, "magnetic_order": "none"}, "notes_on_the_results": {"notes": ["The plasma frequency is 4.26 eV in the ab plane and 1.91 along c, with a root mean square of 3.65. On their own k-mesh, these sums have 0.28 states per eV and atom at the Fermi level.", "The resistivity times λ is 23.4 × 10⁻¹⁶ Ω m² in the ab plane and 85.0 along c, with a harmonic mean of 30.9."]}, "run_times": {"this_property": ["r²SCAN single point with band energies, 2 runs (5 atoms, 288 k-points): 22 s (bands at 153 k-points) and 24 s (bands at 60 k-points) on 4 vCPUs (Intel Xeon).", "r²SCAN single point with band energies, 3 runs (5 atoms, 288 k-points): from 12 s to 24 s (both of those: bands at 320 k-points) on 16 vCPUs (Intel Xeon), summing to 57 s.", "BoltzTraP2, band interpolation and Boltzmann transport, 3 runs (5 atoms, 4 bands): from 8 s (338 irreducible k-points) to 11 s (60 irreducible k-points) on 4 vCPUs (AMD EPYC), summing to 28 s.", "Together these used 20 vCPU-minutes."]}}